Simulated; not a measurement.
{"material": "amorphous As₄₈S₅₂", "family": "chalcogenide glasses", "design": {"Ge": 0, "As": 48, "Sb": 0, "Si": 0, "Ga": 0, "chalcogens": {"S": 100}}, "nominal_atomic_percent": {"As": 48, "S": 52.0}, "method": "One small cell of this glass, which a learned potential quenched from the melt. r²SCAN-D3 in the DFT code relaxed the atoms without spin, in a cell whose volume the potential had set, and HSE06 was run on the result. A gap lies between a cell's highest filled and lowest empty levels at Γ. The gap without tail states leaves about four orbitals per hundred atoms out of each band. The formation energy is from the elements' crystals, with no correction. The quench is many orders of magnitude faster than any real melt's, and the glass has no hydrogen or pores, so a deposited film may be denser or lighter. This composition may crystallise or unmix when it is really melted. In tests r²SCAN-D3 lowered the potential's resting cells by 20 to 75 meV/atom, so the potential's structures are approximate.", "check_against_measurements": "None of these values has been checked against measurements.", "atoms_in_the_cell": {"As": 38, "S": 41}, "shows_crystalline_order": false, "formation_energy_ev_per_atom": -0.049, "r2scan_gap_ev": 1.458, "r2scan_gap_without_tail_states_ev": 1.908, "hse06_gap_ev": 1.968, "hse06_gap_without_tail_states_ev": 2.456, "relaxation": {"converged": true, "steps": 41, "energy_change_ev": -2.493, "largest_force_left_ev_per_angstrom": 0.056}, "structure_from_the_learned_potential": {"cubic_cell_side_angstrom": 12.947, "positions_angstrom": {"As": [[0.338, 3.929, 5.986], [9.721, 8.714, 11.353], [6.399, 3.409, 7.794], [11.902, 1.109, 6.602], [5.305, 5.315, 1.808], [1.082, 9.687, 2.715], [10.98, 11.899, 9.14], [7.538, 1.126, 12.555], [2.12, 9.704, 8.081], [3.343, 6.913, 9.321], [4.563, 4.881, 5.816], [9.066, 11.492, 4.722], [7.795, 8.594, 6.153], [0.365, 11.837, 3.883], [2.019, 5.675, 2.744], [10.067, 8.718, 8.89], [9.513, 11.269, 11.923], [0.698, 9.287, 10.104], [9.345, 2.633, 1.698], [4.125, 10.015, 11.987], [4.467, 3.045, 2.541], [7.389, 8.109, 10.719], [6.268, 3.666, 4.391], [5.085, 9.847, 4.479], [8.129, 5.807, 9.99], [4.548, 2.187, 11.486], [5.858, 11.666, 6.111], [0.519, 5.061, 8.258], [12.449, 0.967, 1.22], [11.221, 6.53, 11.638], [6.455, 10.547, 1.138], [2.838, 12.201, 12.135], [1.729, 3.195, 0.18], [11.19, 8.745, 1.595], [2.274, 11.917, 5.518], [3.091, 12.735, 9.663], [10.749, 1.02, 3.082], [2.051, 3.463, 9.446]], "S": [[2.167, 6.35, 7.436], [6.549, 7.375, 12.722], [12.283, 8.352, 8.56], [6.036, 5.618, 7.419], [11.655, 6.627, 0.9], [12.275, 8.549, 3.583], [1.107, 1.837, 6.449], [12.726, 3.205, 1.344], [7.123, 12.668, 4.537], [4.384, 2.866, 6.846], [11.15, 3.214, 6.159], [7.134, 5.312, 3.188], [9.379, 5.278, 11.83], [8.825, 12.018, 9.922], [7.82, 3.114, 6.056], [2.665, 3.664, 3.698], [1.689, 7.403, 10.837], [7.471, 10.574, 7.263], [0.59, 3.412, 11.177], [9.9, 11.939, 2.616], [3.657, 4.848, 10.253], [7.51, 8.476, 1.175], [9.745, 6.467, 8.564], [7.346, 1.577, 1.822], [4.018, 6.705, 3.048], [6.264, 10.802, 11.823], [12.929, 9.945, 0.731], [2.905, 9.728, 5.171], [4.302, 9.863, 1.296], [0.936, 11.493, 7.326], [11.584, 1.143, 8.854], [5.621, 8.119, 5.776], [4.443, 0.52, 0.142], [2.319, 5.366, 0.519], [3.959, 10.743, 8.934], [6.616, 3.064, 11.798], [1.329, 0.348, 2.473], [9.736, 1.745, 12.609], [8.346, 9.435, 4.096], [5.092, 0.803, 9.761], [11.661, 11.71, 11.299]]}}, "structure_relaxed_by_dft": {"cubic_cell_side_angstrom": 12.947, "positions_angstrom": {"As": [[0.507, 4.096, 5.816], [9.657, 8.766, 11.176], [6.513, 2.89, 8.309], [11.264, 1.933, 6.463], [5.445, 5.413, 1.926], [1.002, 9.805, 2.578], [9.503, 0.443, 8.293], [7.528, 1.137, 12.81], [2.259, 9.756, 8.177], [3.363, 6.899, 9.246], [5.07, 4.594, 5.988], [8.763, 11.545, 4.528], [7.824, 8.565, 6.255], [0.38, 11.77, 3.969], [2.092, 5.205, 2.852], [10.066, 8.498, 8.736], [10.117, 12.094, 11.491], [0.608, 9.299, 10.022], [9.637, 2.637, 1.769], [3.981, 10.012, 12.215], [4.915, 3.045, 2.703], [7.57, 7.73, 10.404], [6.663, 3.594, 4.411], [5.09, 9.61, 4.689], [8.51, 5.426, 10.042], [4.447, 2.123, 11.717], [5.752, 11.606, 6.152], [0.58, 5.163, 8.131], [12.542, 0.756, 1.295], [11.231, 6.757, 11.555], [6.589, 10.298, 1.077], [2.729, 12.211, 12.393], [1.411, 3.023, 12.907], [11.126, 8.724, 1.655], [2.392, 11.704, 5.409], [3.019, 12.707, 9.894], [10.792, 0.79, 3.053], [1.883, 3.495, 9.525]], "S": [[2.314, 6.332, 7.337], [6.456, 7.222, 12.328], [12.231, 8.753, 8.255], [6.847, 4.955, 7.405], [12.049, 6.877, 0.723], [12.362, 8.471, 3.553], [0.612, 1.911, 6.39], [12.661, 3.072, 1.454], [6.709, 12.459, 4.252], [4.7, 2.558, 6.979], [11.195, 4.006, 5.564], [7.214, 5.525, 3.346], [9.684, 5.215, 11.961], [8.386, 0.01, 10.201], [7.846, 1.403, 7.079], [3.021, 3.39, 3.891], [1.639, 7.373, 10.649], [7.45, 10.593, 7.24], [0.321, 3.91, 11.149], [9.589, 11.928, 2.432], [3.658, 4.806, 10.053], [7.461, 8.108, 0.897], [10.053, 6.193, 8.6], [7.586, 1.773, 2.063], [3.855, 6.562, 3.106], [6.115, 10.655, 11.84], [12.524, 10.376, 0.859], [2.84, 9.506, 5.082], [4.42, 9.914, 1.524], [1.137, 11.49, 7.312], [10.799, 2.308, 8.657], [5.671, 7.934, 6.074], [4.316, 0.519, 0.398], [2.575, 4.868, 0.645], [3.996, 10.753, 9.24], [6.466, 3.025, 12.073], [1.387, 0.272, 2.598], [9.7, 1.82, 12.551], [8.349, 9.323, 4.128], [5.022, 0.75, 9.999], [11.802, 12.254, 10.309]]}}, "run_times": ["a learned potential's quench at 0.5 K/ps in LAMMPS, 4 melts to a run, 4 runs (400 atoms): 5,148 to 5,227 s each on 4 vCPUs (Intel Xeon).", "a learned potential's quench of 6 small cells in LAMMPS (79 atoms): 231 s on 4 vCPUs (AMD EPYC).", "r²SCAN-D3 relaxation, 6 runs (79 to 80 atoms): 128 to 319 s each on 16 vCPUs (AMD EPYC, Intel Xeon).", "r²SCAN-D3 single point, 6 runs (79 to 80 atoms): 7 to 25 s each on 16 vCPUs (AMD EPYC, Intel Xeon).", "HSE06 single point, 6 runs (79 to 80 atoms): 21 to 62 s each on 16 vCPUs (AMD EPYC, Intel Xeon)."]}